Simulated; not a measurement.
{"formula": "La2GeAt2", "space_group": "R-3m", "property": "band gap", "method": {"name": "HSE06, without phonons or spin–orbit coupling, but for the values that name the coupling", "program": "dft", "known_error": "We have no test against measurement on compounds of Po or At, and in our tests on 56 of Tl, Pb or Bi, HSE06 without spin–orbit coupling missed the measured gap by 0.5 eV on average, and was usually too wide."}, "notes": ["The change that spin–orbit coupling makes to the gap is from HSE06 made self-consistent with it.", "The gap with the coupling is the one to compare with measurement.", "In our tests on 16 gaps under 4 eV, HSE06 with the coupling was 0.2 eV narrower than measured on average, and it can be 1 eV narrower in an ionic crystal.", "Coordinates of k are in the reciprocal axes of the conventional cell.", "The remaining notes are on the crystal's structure and ground state.", "Nearly all the compounds of At from which the hull is built are copies of like elements' compounds, so a missing competing phase is likelier than usual.", "Spin–orbit coupling, left out unless a result names it, is strong in At. In our r²SCAN tests it raised four astatides' formation energies by 0.2 eV per At atom, lowered KAtF₄'s by as much, and narrowed the astatides' gaps by up to 0.9 eV.", "The ground state's two gaps alone don't show whether spin–orbit coupling has inverted the bands."], "caution": "Some of these results are doubtful; see the notes after them.", "structure": {"cell": {"a": 4.492, "c": 33.33}, "sites": [["La", "6c", 0, 0, 0.3834], ["Ge", "3a", 0, 0, 0], ["At", "6c", 0, 0, 0.2177]], "relaxed_in": "r²SCAN+rVV10", "starting_structure": "a guess, made by putting other elements into another crystal's structure, with its cell estimated from like compounds, by learned potentials and a fit to DFT's volumes"}, "values": {"band_gap_eV": 0.67, "gap_type": "indirect", "valence_top_at": "Γ", "conduction_bottom_at": "zone-boundary point k = (0.5, 0, 0.5)", "least_direct_gap_eV": 0.74, "least_direct_gap_at": "zone-boundary point k = (0.5, 0, 0.5)", "band_gap_with_spin_orbit_eV": 0.37, "least_direct_gap_with_spin_orbit_eV": 0.64}, "ground_state": {"method": "r²SCAN+rVV10", "program": "dft", "energy_above_hull_meV_per_atom": 0, "band_gap_eV": 0.57, "band_gap_with_spin_orbit_eV": 0.33, "magnetic_order": "none"}, "notes_on_the_results": {"notes": ["In so narrow a gap the coupling may have inverted the bands, which this calculation doesn't check."]}, "run_times": {"this_property": ["HSE06 single point with band energies (5 atoms, 100 k-points, bands at 3 k-points): 41 s on 16 vCPUs (Intel Xeon).", "HSE06+SOC single point with band energies (5 atoms, 100 k-points, bands at 1 k-point): 1.9 h on 16 vCPUs (Intel Xeon).", "Together these used 30 vCPU-hours."]}}